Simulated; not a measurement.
{"material": "P2₁/m HfS₃(001) on Fm-3m K₂SnCl₆(110)", "family": "junctions of semiconductors and insulators", "design": {"substrate": "K2SnCl6", "film": "HfS3", "fit": 1}, "method": "One abrupt interface between two stoichiometric slabs in vacuum, at 0 K, with the film strained to the substrate. Indices are on the axes of each space group's standard setting. Each crystal was relaxed beforehand in r²SCAN+rVV10 in VASP. The learned potential PET-MAD ranked its faces and endings, and with D3 chose the arrangement, and but for magnetic metals and some other magnets set the film's thinning and inner displacements and each slab's far face, which DFT holds as they are. r²SCAN+rVV10 in our DFT code (PAW, 480 eV, dipole correction) relaxed up to 6 Å on each side of the interface, and the same atoms of each slab alone, for up to three pairs of endings. The values are those of the pair with the highest work of separation less the cost of its two cuts, which is the potential's less what the bare slabs gain in DFT. Band edges are those of the unstrained bulk crystals in HSE06, plus any spin–orbit shift from r²SCAN in VASP, lined up by the atoms' potentials in each slab's middle, and followed to the interface along any field there.", "check_against_measurements": {"summary": "The valence offsets were compared with published measurements on 103 pairs, whatever face was measured, and the conduction offsets on 40, many of them derived from measured gaps. They were 0.91 and 0.93 eV off (root mean square). Half of the valence offsets were within 0.38 eV, but 19 missed by over 1 eV, and the worst by 3.9 eV. Sorted afterwards, those with a face that is said to be made neutral by a partly filled plane, or with a warning of a field, did no better than predicting no change, and those with a gap of over 6 eV were about 1.2 eV off. The work and the dipole are unchecked. About a fifth of the library was added after this comparison: most of its magnets, ordered alloys and semimetals, every crystal of over 24 atoms, and those with Pr, Nd or a noble gas.", "properties": {"valence offset": {"bar": "missed, with a mean error in a change of 0.92 eV, against a bar of 0.35 and 1.76 for predicting no change", "least_change_taken_as_resolved": "0.95 eV"}, "conduction offset": {"bar": "missed, with a mean error in a change of 0.70 eV, against a bar of 0.35 and 1.42 for predicting no change", "least_change_taken_as_resolved": "0.95 eV"}}}, "known_limit": "Our DFT code often warns that a k-mesh, which is shifted off Γ, lacks the crystal's symmetry. For 107 bulk crystals with that warning, the HSE06 gaps were within 0.1 eV of VASP's. Its effect on the slabs is untested.", "warnings": ["Nothing tests how far the two crystals would react in time, or whether this interface could be grown. Other faces, endings or oxygen contents can give very different values."], "caution": "Some of these results are doubtful; see the notes after them.", "substrate": {"formula": "K2SnCl6", "space_group": "Fm-3m", "lattice_lengths_A": [9.881, 9.881, 9.881], "face": "(110)", "cells_in_the_ending": 1, "outer_planes_before_relaxing": "Cl₂, K₂SnCl₂ at 1.7 Å (the cut goes through a plane of Cl₄, and leaves it partly filled, with Cl₂)", "on_the_relaxed_bare_face": "each element's outermost atom lies at a depth of 0.0 Å for Cl, 1.6 Å for Sn and 1.9 Å for K", "hse06_gap_eV": 3.7, "r2scan_rvv10_gap_without_spin_orbit_coupling_eV": 2.86, "spin_orbit_coupling_included": true, "bare_ionisation_energy_eV": 8.24, "bare_electron_affinity_eV": 4.55}, "film": {"formula": "HfS3", "space_group": "P2_1/m", "lattice_lengths_A": [5.096, 3.591, 8.996], "face": "(001)", "cells_in_the_ending": 1, "outer_planes_before_relaxing": "S₂, Hf at 1.6 Å, S at 2.5 Å", "on_the_relaxed_bare_face": "each element's outermost atom lies at a depth of 0.0 Å for S and 1.6 Å for Hf", "note": "The lattice lengths are the unstrained crystal's, and the bare levels the strained film's.", "hse06_gap_eV": 1.94, "r2scan_rvv10_gap_without_spin_orbit_coupling_eV": 1.41, "spin_orbit_coupling_included": true, "bare_ionisation_energy_eV": 6.43, "bare_electron_affinity_eV": 4.5}, "fit": "4 cells of HfS₃(001) on 1 of K₂SnCl₆(110), with [010] along [1-10], in 69.0 Å² and 150 atoms; the film is strained by −2.7% and −3.0% in the plane and +2.0% along its normal", "values": {"valence_offset_eV": 1.81, "conduction_offset_eV": 0.06, "work_of_separation_J_per_m2": 0.16, "shortest_distance_across_A": 3.46, "interface_dipole_eV": 0.0, "alignment": "between types I and II, as the two conduction edges are nearly level"}, "standard_errors": {}, "definitions": {"valence_offset_eV": "The film's valence edge less the substrate's.", "conduction_offset_eV": "The film's conduction edge less the substrate's.", "work_of_separation_J_per_m2": "The energy to part the interface into two relaxed slabs, with the film still strained.", "shortest_distance_across_A": "The shortest distance between an atom of the substrate and one of the film.", "interface_dipole_eV": "How far joining raises the film's levels against the substrate's, from where a common vacuum level puts them."}, "search": ["the learned potential PET-MAD, with D3's dispersion, relaxed 32 placings, and has a work of separation of 0.17 J/m² for this one", "K₂SnCl₆ ends, before relaxing and in one cell of its face, in Cl₂, K₂SnCl₂ at 1.7 Å (the cut goes through a plane of Cl₄, and leaves it partly filled, with Cl₂)", "HfS₃ ends, before relaxing and in one cell of its face, in S₂, Hf at 1.6 Å, S at 2.5 Å"], "other_endings": [], "bonding": "shortest distance across 3.46 Å (S–Cl, the film's atom first); contacts within 1.17 times their covalent radii and 0.7 Å of both atoms' shortest: none", "structure": {"cell_A": [[6.987, 0.0, 0.0], [0.0, 9.881, 0.0], [0.0, 0.0, 61.44]], "symbols": "Cl Cl K K Sn Cl Cl Cl Cl Cl Cl K K Sn Cl Cl Cl Cl Cl Cl K K Sn Cl Cl Cl Cl Cl Cl K K Sn Cl Cl Cl Cl Cl Cl K K Sn Cl Cl Cl Cl Cl Cl K K Sn Cl Cl Cl Cl S S Hf S S Hf S S S S Hf S S Hf S S S S Hf S S Hf S S S S Hf S S Hf S S S S Hf S S Hf S S S S Hf S S Hf S S S S Hf S S Hf S S S S Hf S S Hf S S S S Hf S S Hf S S S S Hf S S Hf S S S S Hf S S Hf S S S S Hf S S Hf S S", "substrate_atoms": 54, "positions_from_the_learned_potential_A": [[1.7, 4.95, 6.92], [5.28, 4.94, 6.92], [6.98, 7.16, 8.84], [6.98, 2.73, 8.83], [3.49, 4.94, 8.52], [3.48, 2.5, 8.62], [3.5, 7.38, 8.62], [5.17, 4.94, 10.35], [1.81, 4.94, 10.35], [5.28, 0.01, 10.34], [1.7, 9.88, 10.34], [3.49, 2.5, 12.08], [3.49, 7.38, 12.08], [6.99, 0.0, 12.1], [6.98, 7.44, 12.12], [0.01, 2.44, 12.12], [1.72, 9.88, 13.81], [5.26, 9.88, 13.81], [1.77, 4.94, 13.86], [5.22, 4.94, 13.86], [0.0, 7.41, 15.58], [0.0, 2.47, 15.58], [3.49, 4.94, 15.58], [3.49, 2.5, 15.58], [3.49, 7.38, 15.58], [5.22, 4.94, 17.31], [1.77, 4.94, 17.31], [5.26, 9.88, 17.36], [1.72, 9.88, 17.36], [3.49, 2.47, 19.08], [3.49, 7.41, 19.08], [0.0, 0.0, 19.08], [0.0, 7.44, 19.08], [0.0, 2.44, 19.08], [1.72, 0.0, 20.8], [5.26, 0.0, 20.8], [1.77, 4.94, 20.85], [5.22, 4.94, 20.85], [6.98, 7.42, 22.55], [0.01, 2.46, 22.54], [3.5, 4.95, 22.57], [3.47, 2.51, 22.56], [3.52, 7.38, 22.54], [5.2, 4.93, 24.33], [1.8, 4.99, 24.33], [5.32, 0.03, 24.29], [1.7, 9.83, 24.27], [3.5, 2.27, 25.83], [3.53, 7.64, 25.84], [0.03, 0.01, 26.08], [6.96, 7.45, 26.08], [0.09, 2.46, 26.02], [1.87, 9.88, 27.66], [5.21, 0.08, 27.68], [5.32, 8.5, 54.51], [5.33, 1.49, 54.52], [0.08, 2.52, 52.94], [0.08, 0.05, 52.01], [5.32, 2.52, 51.06], [5.32, 0.05, 50.13], [0.08, 1.09, 48.55], [0.09, 8.89, 48.55], [5.32, 2.42, 45.43], [5.33, 0.34, 45.44], [0.08, 1.38, 43.85], [0.08, 8.79, 42.92], [5.32, 1.38, 41.97], [5.32, 8.79, 41.03], [0.08, 9.82, 39.45], [0.09, 2.81, 39.45], [5.32, 1.28, 36.33], [5.33, 9.08, 36.34], [0.08, 0.23, 34.76], [0.08, 2.7, 33.83], [5.32, 0.24, 32.88], [5.32, 2.71, 31.94], [0.07, 8.69, 30.42], [0.09, 1.67, 30.37], [5.32, 3.56, 54.51], [5.33, 6.43, 54.52], [0.08, 7.46, 52.94], [0.08, 4.99, 52.01], [5.32, 7.46, 51.06], [5.32, 4.99, 50.13], [0.08, 6.03, 48.55], [0.09, 3.95, 48.55], [5.32, 7.36, 45.43], [5.33, 5.29, 45.44], [0.08, 6.32, 43.85], [0.08, 3.85, 42.92], [5.32, 6.32, 41.97], [5.32, 3.85, 41.03], [0.08, 4.88, 39.45], [0.09, 7.75, 39.45], [5.32, 6.22, 36.33], [5.33, 4.14, 36.34], [0.08, 5.18, 34.76], [0.08, 7.64, 33.84], [5.32, 5.18, 32.88], [5.32, 7.64, 31.95], [0.07, 3.75, 30.37], [0.09, 6.62, 30.35], [1.82, 8.5, 54.51], [1.83, 1.49, 54.52], [3.57, 2.52, 52.94], [3.58, 0.05, 52.01], [1.83, 2.52, 51.06], [1.83, 0.05, 50.13], [3.57, 1.09, 48.55], [3.58, 8.89, 48.55], [1.82, 2.42, 45.43], [1.84, 0.34, 45.44], [3.58, 1.38, 43.85], [3.58, 8.79, 42.92], [1.83, 1.38, 41.97], [1.83, 8.79, 41.03], [3.57, 9.82, 39.45], [3.58, 2.81, 39.45], [1.82, 1.28, 36.33], [1.84, 9.08, 36.34], [3.58, 0.23, 34.76], [3.57, 2.7, 33.82], [1.83, 0.24, 32.88], [1.82, 2.71, 31.94], [3.56, 8.72, 30.44], [3.58, 1.69, 30.35], [1.82, 3.56, 54.51], [1.83, 6.43, 54.52], [3.57, 7.46, 52.94], [3.58, 4.99, 52.01], [1.83, 7.46, 51.06], [1.83, 4.99, 50.13], [3.57, 6.03, 48.55], [3.58, 3.95, 48.55], [1.82, 7.36, 45.43], [1.84, 5.29, 45.44], [3.58, 6.32, 43.85], [3.58, 3.85, 42.92], [1.83, 6.32, 41.97], [1.83, 3.85, 41.03], [3.57, 4.88, 39.45], [3.58, 7.75, 39.45], [1.82, 6.22, 36.33], [1.84, 4.14, 36.34], [3.58, 5.18, 34.76], [3.57, 7.64, 33.83], [1.83, 5.18, 32.88], [1.82, 7.64, 31.95], [3.57, 3.77, 30.38], [3.58, 6.65, 30.32]], "relaxed_positions_A": [[1.7, 4.95, 6.92], [5.28, 4.94, 6.92], [6.98, 7.16, 8.84], [6.98, 2.73, 8.83], [3.49, 4.94, 8.52], [3.48, 2.5, 8.62], [3.5, 7.38, 8.62], [5.17, 4.94, 10.35], [1.81, 4.94, 10.35], [5.28, 0.01, 10.34], [1.7, 9.88, 10.34], [3.49, 2.5, 12.08], [3.49, 7.38, 12.08], [6.99, 0.0, 12.1], [6.98, 7.44, 12.12], [0.01, 2.44, 12.12], [1.72, 9.88, 13.81], [5.26, 9.88, 13.81], [1.77, 4.94, 13.86], [5.22, 4.94, 13.86], [0.0, 7.41, 15.58], [0.0, 2.47, 15.58], [3.49, 4.94, 15.58], [3.49, 2.5, 15.58], [3.49, 7.38, 15.58], [5.22, 4.94, 17.31], [1.77, 4.94, 17.31], [5.26, 9.88, 17.36], [1.72, 9.88, 17.36], [3.49, 2.47, 19.08], [3.49, 7.41, 19.08], [0.0, 0.0, 19.08], [0.0, 7.44, 19.08], [0.0, 2.44, 19.08], [1.72, 0.0, 20.8], [5.26, 0.0, 20.8], [1.77, 4.94, 20.85], [5.22, 4.94, 20.85], [6.99, 7.43, 22.58], [0.01, 2.45, 22.57], [3.5, 4.95, 22.57], [3.48, 2.51, 22.55], [3.52, 7.38, 22.54], [5.2, 4.93, 24.32], [1.79, 4.98, 24.32], [5.32, 0.03, 24.26], [1.71, 9.85, 24.25], [3.5, 2.23, 25.82], [3.53, 7.66, 25.83], [0.03, 0.01, 26.07], [6.97, 7.45, 26.03], [0.08, 2.45, 25.99], [1.86, 9.87, 27.64], [5.21, 0.05, 27.66], [5.31, 8.5, 54.55], [5.32, 1.48, 54.56], [0.07, 2.52, 52.97], [0.07, 0.05, 52.04], [5.31, 2.52, 51.09], [5.31, 0.05, 50.16], [0.07, 1.09, 48.58], [0.08, 8.89, 48.58], [5.31, 2.42, 45.46], [5.32, 0.34, 45.48], [0.07, 1.38, 43.89], [0.07, 8.79, 42.95], [5.31, 1.38, 42.0], [5.31, 8.79, 41.07], [0.07, 9.82, 39.48], [0.08, 2.81, 39.48], [5.31, 1.28, 36.37], [5.32, 9.08, 36.38], [0.07, 0.23, 34.79], [0.07, 2.71, 33.85], [5.31, 0.24, 32.9], [5.32, 2.71, 31.95], [0.07, 8.7, 30.42], [0.07, 1.67, 30.37], [5.31, 3.56, 54.55], [5.32, 6.43, 54.56], [0.07, 7.46, 52.97], [0.07, 4.99, 52.04], [5.31, 7.46, 51.09], [5.31, 4.99, 50.16], [0.07, 6.03, 48.58], [0.08, 3.95, 48.58], [5.31, 7.36, 45.46], [5.32, 5.28, 45.48], [0.07, 6.32, 43.89], [0.07, 3.85, 42.95], [5.31, 6.32, 42.0], [5.31, 3.85, 41.07], [0.07, 4.88, 39.48], [0.08, 7.75, 39.48], [5.31, 6.22, 36.37], [5.32, 4.14, 36.38], [0.07, 5.17, 34.79], [0.07, 7.64, 33.85], [5.31, 5.17, 32.9], [5.32, 7.64, 31.96], [0.07, 3.75, 30.37], [0.07, 6.62, 30.35], [1.81, 8.5, 54.55], [1.82, 1.48, 54.56], [3.56, 2.52, 52.97], [3.57, 0.05, 52.04], [1.82, 2.52, 51.09], [1.82, 0.05, 50.16], [3.56, 1.09, 48.58], [3.57, 8.89, 48.58], [1.81, 2.42, 45.46], [1.83, 0.34, 45.48], [3.57, 1.38, 43.89], [3.57, 8.79, 42.95], [1.82, 1.38, 42.0], [1.82, 8.79, 41.07], [3.56, 9.82, 39.48], [3.57, 2.81, 39.48], [1.81, 1.28, 36.37], [1.83, 9.08, 36.38], [3.57, 0.23, 34.79], [3.57, 2.7, 33.84], [1.82, 0.24, 32.9], [1.82, 2.71, 31.95], [3.56, 8.72, 30.45], [3.57, 1.69, 30.36], [1.81, 3.56, 54.55], [1.82, 6.43, 54.56], [3.56, 7.46, 52.97], [3.57, 4.99, 52.04], [1.82, 7.46, 51.09], [1.82, 4.99, 50.16], [3.56, 6.03, 48.58], [3.57, 3.95, 48.58], [1.81, 7.36, 45.46], [1.83, 5.28, 45.48], [3.57, 6.32, 43.89], [3.57, 3.85, 42.95], [1.82, 6.32, 42.0], [1.82, 3.85, 41.07], [3.56, 4.88, 39.48], [3.57, 7.75, 39.48], [1.81, 6.22, 36.37], [1.83, 4.14, 36.38], [3.57, 5.17, 34.79], [3.57, 7.64, 33.85], [1.82, 5.17, 32.9], [1.82, 7.64, 31.96], [3.57, 3.77, 30.38], [3.57, 6.64, 30.31]], "largest_force_eV_per_A": 0.01}, "notes_on_the_results": {"warnings": ["K₂SnCl₆'s bare levels, and so the dipole, are those of its partly filled plane, and may be far from a real surface's. So may the line-up, where the crystals hardly bond."]}, "run_times": ["structure search with the learned potential PET-MAD and D3 (150 atoms): 283 s on 16 vCPUs (AMD EPYC).", "r²SCAN+rVV10 potentials and edges of a bulk crystal in our DFT code, 2 runs (8 to 9 atoms): 5 to 7 s each on 16 vCPUs (AMD EPYC, Intel Xeon).", "HSE06 band edges of a bulk crystal in our DFT code, 2 runs (8 to 9 atoms): 8 to 13 s each on 16 vCPUs (AMD EPYC, Intel Xeon).", "r²SCAN+rVV10 relaxation of a slab in our DFT code, 3 runs (54 to 150 atoms): 118 to 456 s each on 16 vCPUs (Intel Xeon).", "r²SCAN+rVV10 single point of a slab in our DFT code, 3 runs (54 to 150 atoms): 26 to 150 s each on 16 vCPUs (AMD EPYC, Intel Xeon)."]}